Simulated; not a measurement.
{"material": "Pm-3m VTc(100) on Pa-3 PtP₂(100)", "family": "metals on semiconductors and insulators", "design": {"substrate": "PtP2", "film": "VTc", "fit": 1}, "method": "One abrupt interface between two stoichiometric slabs in vacuum, at 0 K, with the film strained to the substrate. Indices are on the axes of each space group's standard setting. Each crystal was relaxed beforehand in r²SCAN+rVV10 in VASP. The learned potential PET-MAD ranked its faces and endings, and with D3 chose the arrangement, and but for magnetic metals and some other magnets set the film's thinning and inner displacements and each slab's far face, which DFT holds as they are. r²SCAN+rVV10 in our DFT code (PAW, 480 eV, dipole correction) relaxed up to 6 Å on each side of the interface, and the same atoms of each slab alone, for up to three pairs of endings. The values are those of the pair with the highest work of separation less the cost of its two cuts, which is the potential's less what the bare slabs gain in DFT. Band edges are those of the unstrained bulk crystals in HSE06, plus any spin–orbit shift from r²SCAN in VASP, lined up by the atoms' potentials in each slab's middle, and followed to the interface along any field there.", "check_against_measurements": {"summary": "The barriers were compared with published measurements on 249 pairs, whatever face was measured and with a pair's two barriers related by its measured gap, and were 0.45 eV off for electrons and 0.53 for holes (root mean square), with the largest misses on wide gaps. Their differences between two substrates under one metal beat predicting none, though for electrons only narrowly without the gaps of over 5 eV, but those between two metals on one substrate didn't: they were 0.44 eV off against 0.38, though 70% of those measured at 0.2 eV or more had the right sign. The works were compared with those of 62 pairs, mostly from liquid drops on ceramics or glass and then raised by 28% (the median by which the solid metals' calculated surface energies exceed their liquids' measured surface tensions), and were 0.76 J/m² too high on average, most of all on nitrides, SiC and diamond, and their differences were worse than predicting none (1.04 against 0.54 J/m²). The dipole is unchecked. Where two metals' barriers were calculated to differ by 0.65 eV or more, the measured difference was typically a third of that, so a ranking of metals is the calculation's, and may not hold in real contacts. The 25 electron barriers that were calculated at 0.6 eV or less, with 1.5 eV or more for holes, were 0.5 eV too low on average. About a fifth of the library was added after this comparison: most of its magnets, ordered alloys and semimetals, every crystal of over 24 atoms, and those with Pr, Nd or a noble gas. Eleven electron barriers with those metals, seven of them Cr's, were then 0.77 eV off, or 0.43 without Cr on BN, which was 2.2 eV too low. Three more were stopped unfinished.", "properties": {"electron barrier": {"bar": "missed, with an error in a change of substrate of 0.63 eV, against a bar of 0.40 and 1.31 for predicting no change", "least_change_taken_as_resolved": "0.65 eV"}, "hole barrier": {"bar": "missed, with an error in a change of substrate of 0.80 eV, against a bar of 0.40 and 1.71 for predicting no change", "least_change_taken_as_resolved": "0.8 eV"}}, "failed": {"a barrier's change between two metals on one substrate": "an error of 0.44 eV, against a bar of 0.40 and 0.38 for predicting no change", "work of separation": "an error in a change of 1.04 J/m², against a bar of 0.45 and 0.54 for predicting no change"}}, "known_limit": "Against measurements of liquid metals on crystals with a gap, this method's works of separation did worse than predicting no change. They are those of ideal, clean faces, and can be many times the measured ones, above all on diamond, SiC and nitrides.", "warnings": ["Nothing tests how far the two crystals would react in time, or whether this interface could be grown. Other faces, endings or oxygen contents can give very different values."], "caution": "Some of these results are doubtful; see the notes after them.", "substrate": {"formula": "PtP2", "space_group": "Pa-3", "lattice_lengths_A": [5.713, 5.713, 5.713], "face": "(100)", "cells_in_the_ending": 1, "outer_planes_before_relaxing": "P₂, Pt₂ at 0.6 Å, P₂ at 1.3 Å, P₂ at 2.9 Å", "on_the_relaxed_bare_face": "each element's outermost atom lies at a depth of 0.0 Å for P and 0.7 Å for Pt", "hse06_gap_eV": 1.76, "r2scan_rvv10_gap_without_spin_orbit_coupling_eV": 1.41, "spin_orbit_coupling_included": true, "bare_ionisation_energy_eV": 6.14, "bare_electron_affinity_eV": 4.38}, "film": {"formula": "VTc", "space_group": "Pm-3m", "lattice_lengths_A": [3.003, 3.003, 3.003], "face": "(100)", "cells_in_the_ending": 1, "outer_planes_before_relaxing": "V, Tc at 1.5 Å", "on_the_relaxed_bare_face": "each element's outermost atom lies at a depth of 0.0 Å for V and 1.5 Å for Tc", "note": "The lattice lengths are the unstrained crystal's, and the bare levels the strained film's.", "bare_work_function_eV": 4.11}, "fit": "4 cells of VTc(100) on 1 of PtP₂(100), with [001] along [010], in 32.6 Å² and 80 atoms; the film is strained by −4.9% and −4.9% in the plane and +2.5% along its normal", "values": {"electron_barrier_eV": 0.98, "hole_barrier_eV": 0.78, "work_of_separation_J_per_m2": 4.34, "shortest_distance_across_A": 2.32, "interface_dipole_eV": -1.25}, "standard_errors": {}, "definitions": {"electron_barrier_eV": "The substrate's conduction edge less the Fermi level.", "hole_barrier_eV": "The Fermi level less the substrate's valence edge.", "work_of_separation_J_per_m2": "The energy to part the interface into two relaxed slabs, with the film still strained.", "shortest_distance_across_A": "The shortest distance between an atom of the substrate and one of the film.", "interface_dipole_eV": "How far joining raises the film's levels against the substrate's, from where a common vacuum level puts them."}, "search": ["the learned potential PET-MAD, with D3's dispersion, relaxed 32 placings of 2 pairs of endings, and has a work of separation of 4.74 J/m² for this one", "PtP₂ ends, before relaxing and in one cell of its face, in P₂, Pt₂ at 0.6 Å, P₂ at 1.3 Å, P₂ at 2.9 Å", "VTc ends, before relaxing and in one cell of its face, in V, Tc at 1.5 Å"], "other_endings": ["in the same DFT with VTc ending in Tc, V at 1.5 Å, which ranks 0.24 J/m² behind: electron barrier 0.99 eV, hole barrier 0.77 eV, dipole −1.16 eV and work of separation 4.01 J/m², with a bare work function of 4.21 eV for VTc and Tc–P nearest across (its joined cell's furthest atom, of P, moved 0.54 Å; less sure, for states deep in a bare slab's gap)"], "bonding": "shortest distance across 2.32 Å (V–P, the film's atom first); contacts within 1.17 times their covalent radii and 0.7 Å of both atoms' shortest: V–P 30.6 per nm² at 2.32–2.82 Å, V–Pt 18.4 per nm² at 2.76–2.98 Å, Tc–P 6.1 per nm² at 2.91 Å", "structure": {"cell_A": [[5.713, 0.0, 0.0], [0.0, 5.713, 0.0], [0.0, 0.0, 48.0]], "symbols": "P P Pt Pt P P P P Pt Pt P P P P Pt Pt P P P P Pt Pt P P P P Pt Pt P P P P Pt Pt P P P P Pt Pt P P P P Pt Pt P P Tc V Tc V Tc V Tc V Tc V Tc V Tc V Tc V Tc V Tc V Tc V Tc V Tc V Tc V Tc V Tc V", "substrate_atoms": 48, "positions_from_the_learned_potential_A": [[3.55, 3.59, 7.34], [5.02, 0.73, 7.33], [5.67, 2.86, 8.01], [2.9, 0.0, 8.02], [2.22, 2.24, 8.44], [0.63, 5.1, 8.44], [3.49, 5.07, 10.16], [5.08, 2.22, 10.16], [0.0, 5.71, 10.77], [2.85, 2.85, 10.77], [2.22, 0.64, 11.38], [0.64, 3.49, 11.38], [3.48, 3.48, 12.98], [5.08, 0.63, 12.98], [0.0, 2.86, 13.61], [2.86, 0.0, 13.61], [2.23, 2.23, 14.24], [0.63, 5.08, 14.24], [3.48, 5.08, 15.84], [5.08, 2.23, 15.84], [0.0, 0.0, 16.47], [2.86, 2.86, 16.47], [2.23, 0.63, 17.1], [0.63, 3.48, 17.1], [3.48, 3.48, 18.7], [5.08, 0.63, 18.7], [0.0, 2.86, 19.32], [2.86, 0.0, 19.32], [2.23, 2.23, 19.95], [0.63, 5.08, 19.95], [3.48, 5.08, 21.55], [5.08, 2.23, 21.55], [0.0, 0.0, 22.18], [2.86, 2.86, 22.18], [2.23, 0.63, 22.81], [0.63, 3.48, 22.81], [3.47, 3.48, 24.41], [5.1, 0.62, 24.41], [5.71, 2.86, 25.02], [2.86, 5.71, 25.02], [2.22, 2.23, 25.68], [0.64, 5.08, 25.68], [3.5, 5.01, 27.23], [5.07, 2.16, 27.22], [5.68, 0.0, 27.87], [2.89, 2.86, 27.88], [2.67, 0.5, 28.81], [0.18, 3.35, 28.82], [0.0, 0.41, 40.67], [4.29, 1.84, 39.27], [0.0, 0.41, 37.67], [4.29, 1.84, 36.18], [0.0, 0.41, 34.64], [4.29, 1.84, 33.11], [5.71, 0.41, 31.6], [4.38, 1.77, 29.94], [2.86, 0.41, 40.67], [1.43, 1.84, 39.27], [2.86, 0.41, 37.67], [1.43, 1.84, 36.18], [2.86, 0.41, 34.64], [1.44, 1.84, 33.13], [2.88, 0.42, 31.6], [1.42, 1.87, 30.12], [0.0, 3.27, 40.67], [4.29, 4.69, 39.27], [0.0, 3.27, 37.67], [4.29, 4.69, 36.18], [0.0, 3.27, 34.64], [4.28, 4.69, 33.11], [5.7, 3.27, 31.6], [4.18, 4.63, 29.93], [2.86, 3.27, 40.67], [1.43, 4.69, 39.27], [2.86, 3.27, 37.67], [1.43, 4.69, 36.18], [2.86, 3.26, 34.64], [1.43, 4.7, 33.13], [2.86, 3.26, 31.6], [1.44, 4.73, 30.12]], "relaxed_positions_A": [[3.55, 3.59, 7.34], [5.02, 0.73, 7.33], [5.67, 2.86, 8.01], [2.9, 0.0, 8.02], [2.22, 2.24, 8.44], [0.63, 5.1, 8.44], [3.49, 5.07, 10.16], [5.08, 2.22, 10.16], [0.0, 5.71, 10.77], [2.85, 2.85, 10.77], [2.22, 0.64, 11.38], [0.64, 3.49, 11.38], [3.48, 3.48, 12.98], [5.08, 0.63, 12.98], [0.0, 2.86, 13.61], [2.86, 0.0, 13.61], [2.23, 2.23, 14.24], [0.63, 5.08, 14.24], [3.48, 5.08, 15.84], [5.08, 2.23, 15.84], [0.0, 0.0, 16.47], [2.86, 2.86, 16.47], [2.23, 0.63, 17.1], [0.63, 3.48, 17.1], [3.48, 3.48, 18.7], [5.08, 0.63, 18.7], [0.0, 2.86, 19.32], [2.86, 0.0, 19.32], [2.23, 2.23, 19.95], [0.63, 5.08, 19.95], [3.48, 5.08, 21.55], [5.08, 2.23, 21.55], [0.0, 0.0, 22.18], [2.86, 2.86, 22.18], [2.23, 0.63, 22.81], [0.63, 3.48, 22.81], [3.47, 3.48, 24.41], [5.11, 0.62, 24.41], [5.7, 2.86, 25.02], [2.87, 5.72, 25.01], [2.2, 2.22, 25.69], [0.66, 5.08, 25.69], [3.52, 5.04, 27.23], [5.05, 2.18, 27.22], [5.7, 0.03, 27.91], [2.87, 2.88, 27.91], [2.6, 0.52, 28.71], [0.26, 3.38, 28.71], [0.0, 0.41, 40.76], [4.28, 1.84, 39.36], [-0.0, 0.41, 37.77], [4.28, 1.83, 36.27], [-0.0, 0.4, 34.68], [4.29, 1.83, 33.16], [5.71, 0.4, 31.61], [4.39, 1.78, 29.94], [2.86, 0.41, 40.76], [1.43, 1.84, 39.36], [2.86, 0.41, 37.77], [1.43, 1.83, 36.27], [2.86, 0.41, 34.68], [1.43, 1.84, 33.18], [2.88, 0.41, 31.61], [1.38, 1.86, 30.16], [0.0, 3.27, 40.76], [4.28, 4.69, 39.36], [-0.0, 3.26, 37.77], [4.28, 4.69, 36.27], [-0.0, 3.26, 34.68], [4.28, 4.68, 33.16], [5.69, 3.26, 31.61], [4.18, 4.63, 29.94], [2.86, 3.27, 40.76], [1.43, 4.69, 39.36], [2.86, 3.26, 37.77], [1.43, 4.69, 36.27], [2.86, 3.26, 34.68], [1.43, 4.7, 33.18], [2.86, 3.25, 31.61], [1.47, 4.72, 30.16]], "largest_force_eV_per_A": 0.053}, "notes_on_the_results": {"warnings": ["Alone, the slab of PtP₂ has states deep in its gap, as a face that isn't fully reconstructed does. Its bare levels, the dipole and the work may therefore be far from a real surface's, and so may the line-up where the crystals hardly bond."]}, "run_times": ["structure search with the learned potential PET-MAD and D3 (80 atoms): 185 s on 16 vCPUs (AMD EPYC).", "r²SCAN+rVV10 potentials and edges of a bulk crystal in our DFT code (12 atoms): 4 s on 16 vCPUs (AMD EPYC).", "HSE06 band edges of a bulk crystal in our DFT code (12 atoms): 7 s on 16 vCPUs (AMD EPYC).", "r²SCAN+rVV10 relaxation of a slab in our DFT code, 5 runs (32 to 80 atoms): 96 to 456 s each on 16 vCPUs (AMD EPYC, Intel Xeon).", "r²SCAN+rVV10 single point of a slab in our DFT code, 5 runs (32 to 80 atoms): 42 to 496 s each on 16 vCPUs (Intel Xeon)."]}